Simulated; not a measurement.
{"formula": "HfV(PO4)3", "space_group": "R3c", "property": "phonon spectrum", "method": {"name": "harmonic phonons by finite displacements in r²SCAN", "program": "Our DFT code for the forces and phonopy 4.13 for the interpolation, with our own scripts for the force constants and sums", "known_error": "In our tests of r²SCAN, 11 of 136 crystals with a measured structure had an imaginary mode, and in 7 crystals whose lowest mode was at 20i to 73i cm⁻¹, VASP's lay within 9 cm⁻¹ of it."}, "notes": ["The force constants are from frozen waves at 4 distinct wavevectors, on a superlattice that is at least 17 Å across.", "The LO–TO splitting is from Born charges and ε∞ found by perturbation theory in our DFT code with r²SCAN.", "The zone's boundary is listed only where a wave doubles the cell.", "The dispersion's lines are in the reciprocal axes of the conventional cell, and run from Γ up to the wave that doubles the primitive cell. A point with * is interpolated, which is least sure for the lowest branches, and can make a real mode imaginary. At ζ = 0 the longitudinal modes have their shift for that direction. Only the lowest and the highest modes are listed, and … stands for the rest.", "A negative frequency is an imaginary one.", "Wavevectors q are in the reciprocal axes of the conventional cell.", "The values leave out spin–orbit coupling.", "The remaining notes are on the crystal's structure and ground state.", "The gap in r²SCAN is typically 20 to 30% too narrow, by our tests."], "caution": "Some of these results are doubtful; see the notes after them.", "structure": {"cell": {"a": 8.623, "c": 21.953}, "sites": [["Hf", "6a", 0, 0, -0.0052], ["V", "6a", 0, 0, 0.2172], ["P", "18b", 0.0673, 0.3771, 0.2754], ["O", "18b", 0.0125, 0.1917, 0.5521], ["O", "18b", 0.0599, 0.1943, 0.2644], ["O", "18b", 0.1279, 0.4564, 0.6178], ["O", "18b", 0.1873, 0.4643, 0.3313]], "relaxed_in": "r²SCAN", "starting_structure": "a guess, made by putting other elements into a known structure and scaling its cell"}, "values": {"has_imaginary_modes": null, "highest_frequency_cm-1": 1295, "optical_frequencies_at_gamma_cm-1": [8, 8, 41, 102, 102, 104, 124, 124, 130, 131, 131, 134, 150, 150, 171, 176, 176, 178, 196, 201, 201, 205, 216, 216, 228, 232, 232, 248, 248, 254, 257, 257, 295, 298, 298, 301, 303, 303, 314, 321, 332, 332, 351, 351, 367, 373, 373, 403, 403, 413, 432, 432, 432, 434, 434, 438, 466, 535, 535, 538, 541, 541, 554, 556, 556, 572, 583, 583, 591, 618, 618, 621, 645, 645, 647, 853, 853, 871, 871, 898, 974, 974, 982, 999, 999, 1077, 1085, 1085, 1093, 1093, 1102, 1108, 1138, 1138, 1147, 1147, 1149, 1237, 1295], "frequencies_at_zone_boundary_cm-1": {"q = (1/2, 0, 1/2)": [-14, -14, 47, 47, 68, 68, 90, 90, 104, 104, 112, 112, 142, 142, 154, 154, 164, 164, 168, 168, 189, 189, 198, 198, 213, 213, 230, 230, 239, 239, 251, 251, 270, 270, 281, 281, 290, 290, 296, 296, 313, 313, 329, 329, 352, 352, 368, 368, 391, 391, 410, 410, 414, 414, 428, 428, 437, 437, 446, 446, 536, 536, 547, 547, 558, 558, 565, 565, 573, 573, 584, 584, 627, 627, 631, 631, 644, 644, 861, 861, 877, 877, 951, 951, 991, 991, 1002, 1002, 1084, 1084, 1088, 1088, 1099, 1099, 1132, 1132, 1143, 1143, 1175, 1175, 1275, 1275], "q = (0, 1/2, 1)": [28, 46, 57, 63, 74, 81, 86, 96, 97, 98, 98, 111, 117, 121, 124, 141, 142, 161, 163, 167, 190, 197, 205, 208, 211, 222, 222, 240, 243, 245, 251, 258, 263, 265, 280, 284, 290, 295, 297, 299, 309, 313, 329, 329, 332, 359, 359, 369, 388, 396, 400, 400, 411, 418, 420, 426, 435, 443, 452, 452, 535, 541, 546, 549, 552, 555, 556, 564, 565, 583, 589, 590, 618, 621, 622, 643, 644, 647, 860, 866, 868, 878, 947, 964, 985, 992, 999, 1004, 1077, 1082, 1091, 1092, 1094, 1104, 1137, 1138, 1143, 1145, 1167, 1167, 1271, 1284], "q = (0, 0, 3/2)": [43, 43, 74, 74, 74, 74, 93, 93, 93, 93, 125, 125, 141, 141, 141, 141, 145, 145, 189, 189, 189, 189, 190, 190, 216, 216, 231, 231, 231, 231, 249, 249, 249, 249, 288, 288, 306, 306, 306, 306, 315, 315, 325, 325, 325, 325, 392, 392, 398, 398, 398, 398, 421, 421, 421, 421, 432, 432, 460, 460, 546, 546, 546, 546, 546, 546, 568, 568, 568, 568, 583, 583, 634, 634, 634, 634, 641, 641, 861, 861, 861, 861, 981, 981, 987, 987, 987, 987, 1089, 1089, 1089, 1089, 1089, 1089, 1143, 1143, 1143, 1143, 1163, 1163, 1284, 1284]}, "dispersion_cm-1": {"(ζ, 0, 0)": {"ζ = 0": [0, 0, 0, 8, 10, 41, 102, 104, 104, 124, 125, 130, 131, 131, 134, 150, 151, "…", 1147, 1149, 1209, 1237, 1295], "ζ = 3/4*": [22, 30, 57, 59, 68, 71, 87, 88, 107, 114, 115, 119, 123, 136, 139, "…", 1144, 1164, 1171, 1276, 1284], "ζ = 3/2": [28, 46, 57, 63, 74, 81, 86, 96, 97, 98, 98, 111, 117, 121, 124, 141, "…", 1143, 1145, 1167, 1167, 1271, 1284]}, "(ζ, ζ, 0)": {"ζ = 0": [0, 0, 0, 8, 10, 41, 102, 104, 104, 124, 125, 130, 131, 131, 134, 150, 151, "…", 1147, 1149, 1209, 1237, 1295], "ζ = 1/3*": [18, 34, 45, 59, 61, 71, 80, 85, 88, 109, 111, 121, 124, 139, 143, "…", 1145, 1169, 1173, 1275, 1277], "ζ = 1/2": [28, 46, 57, 63, 74, 81, 86, 96, 97, 98, 98, 111, 117, 121, 124, 141, "…", 1143, 1145, 1167, 1167, 1271, 1284]}, "(0, 0, ζ)": {"ζ = 0": [0, 0, 0, 8, 8, 41, 102, 102, 106, 124, 124, 131, 131, 131, 134, 150, 150, 171, 176, 176, 179, 196, 201, 201, "…", 1147, 1147, 1149, 1162, 1277, 1295], "ζ = 1/8*": [-8, -8, 6, 16, 16, 41, 102, 102, 106, 124, 124, 131, 131, 131, 134, 150, 150, 171, 177, 177, 179, 196, "…", 1147, 1147, 1149, 1162, 1277, 1294], "ζ = 3/4*": [29, 36, 36, 45, 55, 55, 99, 99, 112, 116, 116, 125, 125, 130, 133, 156, 156, 163, 180, 181, 181, 195, 195, "…", 1146, 1146, 1157, 1162, 1279, 1291], "ζ = 3/2": [43, 43, 74, 74, 74, 74, 93, 93, 93, 93, 125, 125, 141, 141, 141, 141, 145, 145, 189, 189, 189, 189, 190, 190, 216, 216, 231, 231, 231, 231, 249, 249, 249, 249, 288, 288, 306, 306, 306, 306, 315, 315, 325, 325, 325, 325, "…", 987, 987, 987, 987, 1089, 1089, 1089, 1089, 1089, 1089, 1143, 1143, 1143, 1143, 1163, 1163, 1285, 1285]}}, "density_of_states": {"bin_width_cm-1": 100, "percent_of_modes": [8, 14, 16, 11, 10, 12, 6, 0, 4, 5, 6, 7, 2], "percent_imaginary": "<0.1"}, "mean_frequency_cm-1": null, "zero_point_energy_meV_per_atom": null, "vibrational_entropy_J_per_K_mol_atoms": null, "isochoric_heat_capacity_J_per_K_mol_atoms": null}, "ground_state": {"method": "r²SCAN", "program": "our DFT code", "energy_above_hull_meV_per_atom": 51, "magnetic_order": "none"}, "notes_on_the_results": {"notes": ["It isn't settled whether any mode is imaginary. The lowest calculated mode is 14i cm⁻¹ at q = (1/2, 0, 1/2). That mode's stiffness is within the calculation's noise of zero. It has 76% of its kinetic energy on O, 13% on P and 10% on Hf. O moves furthest.", "The optical frequencies at Γ are without the shift of the longitudinal modes, which takes none above the highest.", "The sums over the modes don't count as values, since they need every mode to be real, which is in doubt. With every imaginary mode taken as a real one of the same size, the sums over the zone give a mean frequency of 497 cm⁻¹, a zero-point energy of 92.4 meV per atom, and at 298 K an entropy of 17.1 and a heat capacity of 16.1 J/(K·mol of atoms). The lowest gap in the spectrum runs from 466 to 534 cm⁻¹."]}, "run_times": {"this_property": ["Our DFT code, r²SCAN single point (34 atoms, 4×4×4 k-mesh): 64 s on 4 vCPUs (Intel Xeon).", "Our DFT code, r²SCAN single point, 153 runs: from 19 s (34 atoms, 4×4×4 k-mesh) to 2.4 min (68 atoms, 32 k-points) on 16 vCPUs, summing to 3.0 h.", "Our DFT code, r²SCAN DFPT permittivity and Born charges with their ground state (34 atoms, 50 k-points, further k-points of its own for the field's response): 52 s on 16 vCPUs (Intel Xeon).", "phonopy, phonon spectrum and thermal properties from given force constants (34 atoms): 9 s on 4 vCPUs (AMD EPYC).", "phonopy, phonon density of states from given force constants (34 atoms): 5 s on 4 vCPUs (AMD EPYC).", "phonopy, phonon dispersion from given force constants (34 atoms): 2 s on 4 vCPUs (AMD EPYC).", "Together these used 49 vCPU-hours."]}}